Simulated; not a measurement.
{"formula": "GaGe3Cl7", "space_group": "C2/m", "property": "effective masses", "method": {"name": "r²SCAN+rVV10 without spin–orbit coupling or phonons, as the bare bands' conductivity masses, averaged over each edge's carriers at 300 K", "program": "The DFT code and BoltzTraP2 26.3.1", "known_error": "In our tests against HSE06 with spin–orbit coupling, r²SCAN's mean masses were 8% off for the electrons of 12 semiconductors and 13% off for the holes of nine, which were mostly too light."}, "notes": ["A carrier's mass is the harmonic mean over directions.", "The distance to the next band is the least at one k-point, among the states within 0.1 eV of the edge.", "Coordinates of k are in the reciprocal axes of the conventional cell.", "The remaining notes are on the crystal's structure and ground state.", "The gap of a halide in r²SCAN+rVV10 is typically 25 to 35% too narrow, by our tests."], "values": {"electron_mass_mₑ": 0.64, "electron_masses_by_direction_mₑ": {"at 3° from [101]": 0.43, "along b": 0.44, "at 20° from [10−1]": 7.2}, "electron_density_of_states_mass_mₑ": 1.8, "effective_density_of_conduction_states_at_300_K_per_cm3": 6.2e+19, "conduction_bottom_at": "near k = (0, 0.39, 0.5)", "distance_to_the_next_conduction_band_eV": 0.42, "hole_mass_mₑ": 1.1, "hole_masses_by_direction_mₑ": {"at 14° from [101]": 0.76, "along b": 0.79, "at 2° from [10−1]": 4.1}, "hole_density_of_states_mass_mₑ": 2.1, "effective_density_of_valence_states_at_300_K_per_cm3": 7.6e+19, "valence_top_at": "near k = (0, 0.8, 0)", "distance_to_the_next_valence_band_eV": 0.3}, "structure": {"cell": {"a": 8.596, "b": 9.803, "c": 6.487, "beta": 106.43}, "sites": [["Ga", "2a", 0, 0, 0], ["Ge", "2b", 0, 0.5, 0], ["Ge", "4h", 0, 0.2743, 0.5], ["Cl", "2c", 0, 0, 0.5], ["Cl", "4i", 0.3422, 0, 0.2932], ["Cl", "8j", 0.1737, 0.2978, 0.2215]], "relaxed_in": "r²SCAN+rVV10", "starting_structure": "a guess, made by putting other elements into a known structure and scaling its cell"}, "ground_state": {"method": "r²SCAN+rVV10", "program": "dft", "energy_above_hull_meV_per_atom": 217, "magnetic_order": "none"}, "run_times": {"this_property": ["r²SCAN+rVV10 single point with band energies, 6 runs (11 atoms, 40 k-points): from 7 s (bands at 63 k-points) to 19 s (bands at 264 k-points) on 16 vCPUs (Intel Xeon), summing to 77 s.", "r²SCAN+rVV10 single point with band energies (11 atoms, 40 k-points, bands at 1 k-point): 7 s on 4 vCPUs (Intel Xeon).", "BoltzTraP2, band interpolation and Boltzmann transport (11 atoms, 4 bands, 705 irreducible k-points): 41 s on 4 vCPUs (AMD EPYC).", "Together these used 24 vCPU-minutes."]}}